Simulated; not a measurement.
{"material": "Fd-3m Si(100) on Pa-3 FeS₂(100)", "family": "junctions of semiconductors and insulators", "design": {"substrate": "FeS2", "film": "Si", "fit": 1}, "method": "One abrupt interface between two stoichiometric slabs in vacuum, at 0 K, with the film strained to the substrate. Indices are on the axes of each space group's standard setting. Each crystal was relaxed beforehand in r²SCAN+rVV10 in VASP. The learned potential PET-MAD ranked its faces and endings, and with D3 chose the arrangement, and but for magnetic metals and some other magnets set the film's thinning and inner displacements and each slab's far face, which DFT holds as they are. r²SCAN+rVV10 in our DFT code (PAW, 480 eV, dipole correction) relaxed up to 6 Å on each side of the interface, and the same atoms of each slab alone, for up to three pairs of endings. The values are those of the pair with the highest work of separation less the cost of its two cuts, which is the potential's less what the bare slabs gain in DFT. Band edges are those of the unstrained bulk crystals in HSE06, plus any spin–orbit shift from r²SCAN in VASP, lined up by the atoms' potentials in each slab's middle, and followed to the interface along any field there.", "check_against_measurements": {"summary": "The valence offsets were compared with published measurements on 103 pairs, whatever face was measured, and the conduction offsets on 40, many of them derived from measured gaps. They were 0.91 and 0.93 eV off (root mean square). Half of the valence offsets were within 0.38 eV, but 19 missed by over 1 eV, and the worst by 3.9 eV. Sorted afterwards, those with a face that is said to be made neutral by a partly filled plane, or with a warning of a field, did no better than predicting no change, and those with a gap of over 6 eV were about 1.2 eV off. The work and the dipole are unchecked. About a fifth of the library was added after this comparison: most of its magnets, ordered alloys and semimetals, every crystal of over 24 atoms, and those with Pr, Nd or a noble gas.", "properties": {"valence offset": {"bar": "missed, with a mean error in a change of 0.92 eV, against a bar of 0.35 and 1.76 for predicting no change", "least_change_taken_as_resolved": "0.95 eV"}, "conduction offset": {"bar": "missed, with a mean error in a change of 0.70 eV, against a bar of 0.35 and 1.42 for predicting no change", "least_change_taken_as_resolved": "0.95 eV"}}}, "known_limit": "Our DFT code often warns that a k-mesh, which is shifted off Γ, lacks the crystal's symmetry. For 107 bulk crystals with that warning, the HSE06 gaps were within 0.1 eV of VASP's. Its effect on the slabs is untested.", "warnings": ["Nothing tests how far the two crystals would react in time, or whether this interface could be grown. Other faces, endings or oxygen contents can give very different values."], "caution": "Some of these results are doubtful; see the notes after them.", "substrate": {"formula": "FeS2", "space_group": "Pa-3", "lattice_lengths_A": [5.389, 5.389, 5.389], "face": "(100)", "cells_in_the_ending": 1, "outer_planes_before_relaxing": "S₂, Fe₂ at 0.6 Å, S₂ at 1.2 Å, S₂ at 2.7 Å", "on_the_relaxed_bare_face": "each element's outermost atom lies at a depth of 0.0 Å for S and 0.7 Å for Fe", "hse06_gap_eV": 2.24, "r2scan_rvv10_gap_without_spin_orbit_coupling_eV": 0.92, "spin_orbit_coupling_included": false, "bare_ionisation_energy_eV": 6.45, "bare_electron_affinity_eV": 4.21}, "film": {"formula": "Si", "space_group": "Fd-3m", "lattice_lengths_A": [5.431, 5.431, 5.431], "face": "(100)", "cells_in_the_ending": 1, "outer_planes_before_relaxing": "Si, Si at 1.4 Å, Si at 2.7 Å", "note": "The lattice lengths are the unstrained crystal's, and the bare levels the strained film's.", "hse06_gap_eV": 1.12, "r2scan_rvv10_gap_without_spin_orbit_coupling_eV": 0.72, "spin_orbit_coupling_included": false, "bare_ionisation_energy_eV": 5.25, "bare_electron_affinity_eV": 4.14}, "fit": "2 cells of Si(100) on 1 of FeS₂(100), with [010] along [010], in 29.0 Å² and 92 atoms; the film is strained by −0.8% and −0.8% in the plane and +0.7% along its normal", "values": {"valence_offset_eV": 1.2, "conduction_offset_eV": 0.07, "work_of_separation_J_per_m2": 1.59, "shortest_distance_across_A": 2.35, "interface_dipole_eV": 0.0, "alignment": "between types I and II, as the two conduction edges are nearly level"}, "standard_errors": {}, "definitions": {"valence_offset_eV": "The film's valence edge less the substrate's.", "conduction_offset_eV": "The film's conduction edge less the substrate's.", "work_of_separation_J_per_m2": "The energy to part the interface into two relaxed slabs, with the film still strained.", "shortest_distance_across_A": "The shortest distance between an atom of the substrate and one of the film.", "interface_dipole_eV": "How far joining raises the film's levels against the substrate's, from where a common vacuum level puts them."}, "search": ["the learned potential PET-MAD, with D3's dispersion, relaxed 32 placings, and has a work of separation of 1.94 J/m² for this one", "FeS₂ ends, before relaxing and in one cell of its face, in S₂, Fe₂ at 0.6 Å, S₂ at 1.2 Å, S₂ at 2.7 Å", "Si ends, before relaxing and in one cell of its face, in Si, Si at 1.4 Å, Si at 2.7 Å", "the far face of Si, away from the interface, is capped with hydrogen, which the count of atoms includes"], "other_endings": [], "bonding": "shortest distance across 2.35 Å (Si–Fe, the film's atom first); contacts within 1.17 times their covalent radii and 0.7 Å of both atoms' shortest: Si–Fe 6.9 per nm² at 2.35 Å", "structure": {"cell_A": [[5.389, 0.0, 0.0], [0.0, 5.389, 0.0], [0.0, 0.0, 60.48]], "symbols": "S S Fe Fe S S S S Fe Fe S S S S Fe Fe S S S S Fe Fe S S S S Fe Fe S S S S Fe Fe S S S S Fe Fe S S S S Fe Fe S S S S Fe Fe S S Si Si Si Si Si Si Si Si Si Si Si Si Si Si Si Si Si H H Si Si Si Si Si Si Si Si Si Si Si Si Si Si Si Si Si H H", "substrate_atoms": 54, "positions_from_the_learned_potential_A": [[3.34, 4.75, 6.52], [4.74, 2.06, 6.52], [5.34, 0.07, 7.24], [2.74, 2.76, 7.24], [2.06, 0.66, 7.66], [0.63, 3.36, 7.65], [3.32, 3.32, 9.19], [4.77, 0.63, 9.19], [5.38, 2.69, 9.8], [2.7, 5.38, 9.8], [2.07, 2.06, 10.41], [0.63, 4.76, 10.41], [3.31, 4.77, 11.86], [4.77, 2.08, 11.86], [0.0, 0.0, 12.48], [2.69, 2.69, 12.48], [2.08, 0.62, 13.1], [0.62, 3.31, 13.1], [3.31, 3.31, 14.55], [4.77, 0.62, 14.55], [0.0, 2.69, 15.17], [2.69, 0.0, 15.17], [2.08, 2.08, 15.79], [0.62, 4.77, 15.79], [3.31, 4.77, 17.25], [4.77, 2.08, 17.25], [0.0, 0.0, 17.87], [2.69, 2.69, 17.87], [2.08, 0.62, 18.49], [0.62, 3.31, 18.49], [3.31, 3.31, 19.94], [4.77, 0.62, 19.94], [0.0, 2.69, 20.56], [2.69, 0.0, 20.56], [2.08, 2.08, 21.18], [0.62, 4.77, 21.18], [3.31, 4.77, 22.64], [4.77, 2.08, 22.64], [0.0, 0.0, 23.26], [2.69, 2.69, 23.26], [2.08, 0.62, 23.88], [0.62, 3.31, 23.88], [3.31, 3.32, 25.33], [4.77, 0.63, 25.33], [5.39, 2.69, 25.93], [2.7, 0.0, 25.93], [2.07, 2.08, 26.56], [0.62, 4.77, 26.55], [3.33, 4.78, 28.07], [4.75, 2.05, 28.11], [0.04, 5.36, 28.6], [2.67, 2.7, 28.61], [2.04, 0.68, 29.22], [0.66, 3.34, 29.18], [5.18, 0.44, 52.59], [1.38, 1.55, 51.29], [0.02, 2.9, 49.92], [4.04, 1.57, 48.56], [5.39, 0.21, 47.19], [1.34, 1.56, 45.83], [5.39, 2.91, 44.46], [4.04, 1.56, 43.09], [5.39, 0.21, 41.72], [1.34, 1.56, 40.36], [5.39, 2.91, 38.99], [4.04, 1.56, 37.62], [5.39, 0.21, 36.25], [1.34, 1.56, 34.93], [0.05, 2.86, 33.51], [4.03, 1.59, 32.14], [4.87, 5.15, 30.87], [0.19, 0.05, 53.96], [4.14, 1.48, 52.8], [2.49, 3.13, 52.59], [4.07, 4.25, 51.29], [2.72, 0.2, 49.92], [1.35, 4.26, 48.56], [2.69, 2.91, 47.19], [4.04, 4.26, 45.83], [2.69, 0.21, 44.46], [1.34, 4.26, 43.09], [2.69, 2.91, 41.72], [4.04, 4.26, 40.36], [2.69, 0.21, 38.99], [1.34, 4.26, 37.62], [2.69, 2.91, 36.25], [4.04, 4.26, 34.84], [2.64, 0.27, 33.51], [1.33, 4.27, 32.12], [3.15, 3.37, 30.85], [2.88, 2.75, 53.96], [1.45, 4.17, 52.8]], "relaxed_positions_A": [[3.34, 4.75, 6.52], [4.74, 2.06, 6.52], [5.34, 0.07, 7.24], [2.74, 2.76, 7.24], [2.06, 0.66, 7.66], [0.63, 3.36, 7.65], [3.32, 3.32, 9.19], [4.77, 0.63, 9.19], [5.38, 2.69, 9.8], [2.7, 5.38, 9.8], [2.07, 2.06, 10.41], [0.63, 4.76, 10.41], [3.31, 4.77, 11.86], [4.77, 2.08, 11.86], [0.0, 0.0, 12.48], [2.69, 2.69, 12.48], [2.08, 0.62, 13.1], [0.62, 3.31, 13.1], [3.31, 3.31, 14.55], [4.77, 0.62, 14.55], [0.0, 2.69, 15.17], [2.69, 0.0, 15.17], [2.08, 2.08, 15.79], [0.62, 4.77, 15.79], [3.31, 4.77, 17.25], [4.77, 2.08, 17.25], [0.0, 0.0, 17.87], [2.69, 2.69, 17.87], [2.08, 0.62, 18.49], [0.62, 3.31, 18.49], [3.31, 3.31, 19.94], [4.77, 0.62, 19.94], [0.0, 2.69, 20.56], [2.69, 0.0, 20.56], [2.08, 2.08, 21.18], [0.62, 4.77, 21.18], [3.31, 4.77, 22.64], [4.77, 2.08, 22.64], [0.0, 0.0, 23.26], [2.69, 2.69, 23.26], [2.08, 0.62, 23.88], [0.62, 3.31, 23.88], [3.32, 3.32, 25.33], [4.77, 0.63, 25.33], [5.39, 2.69, 25.95], [2.7, 0.0, 25.94], [2.07, 2.09, 26.55], [0.63, 4.76, 26.55], [3.33, 4.79, 28.06], [4.75, 2.09, 28.12], [0.06, 5.41, 28.63], [2.67, 2.72, 28.68], [2.01, 0.72, 29.18], [0.66, 3.35, 29.24], [5.22, 0.46, 52.63], [1.41, 1.57, 51.33], [0.06, 2.92, 49.97], [4.08, 1.59, 48.6], [5.42, 0.23, 47.24], [1.38, 1.58, 45.87], [5.42, 2.93, 44.5], [4.07, 1.58, 43.14], [5.42, 0.23, 41.77], [1.38, 1.58, 40.4], [5.42, 2.93, 39.03], [4.07, 1.58, 37.67], [5.42, 0.23, 36.3], [1.38, 1.58, 34.98], [0.08, 2.88, 33.56], [4.06, 1.62, 32.17], [4.87, 5.13, 30.88], [0.22, 0.07, 54.01], [4.18, 1.5, 52.84], [2.52, 3.15, 52.63], [4.11, 4.27, 51.33], [2.75, 0.22, 49.97], [1.39, 4.28, 48.6], [2.73, 2.93, 47.24], [4.07, 4.27, 45.87], [2.73, 0.23, 44.5], [1.38, 4.27, 43.14], [2.73, 2.93, 41.77], [4.07, 4.27, 40.4], [2.73, 0.23, 39.03], [1.38, 4.27, 37.67], [2.73, 2.93, 36.3], [4.07, 4.28, 34.89], [2.68, 0.28, 33.54], [1.35, 4.29, 32.18], [3.17, 3.41, 30.87], [2.92, 2.76, 54.01], [1.48, 4.19, 52.84]], "largest_force_eV_per_A": 0.074}, "notes_on_the_results": {"warnings": ["Alone, the slab of Si has states deep in its gap, as a face that isn't fully reconstructed does. Its bare levels, the dipole and the work may therefore be far from a real surface's, and so may the line-up where the crystals hardly bond.", "The joined cell has next to no gap in r²SCAN, so the offsets depend on how the states there are filled."]}, "run_times": ["structure search with the learned potential PET-MAD and D3 (92 atoms): 101 s on 16 vCPUs (AMD EPYC).", "r²SCAN+rVV10 potentials and edges of a bulk crystal in our DFT code, 2 runs (2 to 12 atoms): 5 to 13 s each on 16 vCPUs (AMD EPYC, Intel Xeon).", "HSE06 band edges of a bulk crystal in our DFT code, 2 runs (2 to 12 atoms): 6 to 9 s each on 16 vCPUs (AMD EPYC, Intel Xeon).", "r²SCAN+rVV10 relaxation of a slab in our DFT code, 3 runs (38 to 92 atoms): 77 to 523 s each on 16 vCPUs (Intel Xeon).", "r²SCAN+rVV10 single point of a slab in our DFT code, 3 runs (38 to 92 atoms): 27 to 120 s each on 16 vCPUs (Intel Xeon)."]}